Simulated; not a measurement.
{"series": "Diffusion of Se along grain boundaries of Mo (bcc)", "what_changes": "the boundary", "about": "These values are gathered from the members' own records, and the series may have further members that aren't given here. A pair of members is compared in the methods that have both. The methods disagree on it if two put it in opposite orders, each by more than any stated margin, and it's otherwise too close to tell if one is within that margin. Signs are counted likewise. A percentage is null where the mean size is within the margin. Agreement between methods doesn't show that they're right.", "quantities": [{"quantity": "activation energy in the easiest direction, in eV", "methods_and_checks": ["r²SCAN forms and saddles in the DFT code, from a learned potential's search, with the other methods as single points on those structures, scaled to their own lattices. They're at 0 K, with one defect in a small periodic cell. Each activation energy counts from the lowest state in its own cell, so a boundary that binds the mover can have a higher one than the crystal and still carry more. H, B, C, N and O were made to travel only as interstitials. This sort missed its lab check, of activation energies in metals. Differences between guests in one metal were off by 0.41 eV, or 148% of their measured size. Differences between metals' self-diffusion were off by 0.50 eV, or 54% of their measured size. Most guests' measurements are of the triple product, which includes segregation, and were compared with the route's top over the guest in the perfect crystal. The median of three of our higher-energy boundaries stood for a polycrystal. Each was taken in its easiest direction, though a real polycrystal needs the harder ones too."], "members": [{"member": "Σ3 (112)[1-10] symmetric tilt boundary", "note": "For Se in place of Mo, with one Mo vacancy, at the boundary: in this narrow cell it can travel through its periodic image, by a closed row of displaced atoms or by leaving a part of itself behind, which is no lone defect's route. Such forms, and the hops whose proposed paths do so, were set aside. ", "r²SCAN": 3.76, "PBEsol": 3.66, "RPBE": 3.39}, {"member": "Σ5 (310)[001] symmetric tilt boundary", "r²SCAN": 1.66, "PBEsol": 1.46, "RPBE": 1.45}, {"member": "Σ3 (111)[1-10] symmetric tilt boundary", "r²SCAN": 1.32, "PBEsol": 1.4, "RPBE": 1.22}, {"member": "Σ9 (114)[1-10] symmetric tilt boundary", "r²SCAN": 1.76, "PBEsol": 1.77, "RPBE": 1.59}, {"member": "Σ5 (210)[001] symmetric tilt boundary", "note": "For Se as an interstitial, or on a site beside an interstitial Mo atom, at the boundary: its highest hop along [001] moves 6 atoms at once, by 6.6 Å in all, in a cell only 7.0 Å wide, so its barrier may depend on that width.", "r²SCAN": 1.78, "PBEsol": 1.94, "RPBE": 1.74}], "agreement": {"margin": 0.05, "all methods": {"on_each_member's_sign": {"agree": 5, "disagree": 0}, "on_each_pair's_order": {"agree": 9, "disagree": 0, "too_close_to_tell": 1}}, "PBEsol against r²SCAN": {"on_each_member's_sign": {"agree": 5, "disagree": 0}, "on_each_pair's_order": {"agree": 9, "disagree": 0, "too_close_to_tell": 1}, "mean_difference": -0.01, "mean_absolute_difference_as_percent_of_the_mean_size": 5.4, "mean_absolute_difference_in_changes_between_members_as_percent_of_their_mean_size": 18.0}, "RPBE against r²SCAN": {"on_each_member's_sign": {"agree": 5, "disagree": 0}, "on_each_pair's_order": {"agree": 9, "disagree": 0, "too_close_to_tell": 1}, "mean_difference": -0.178, "mean_absolute_difference_as_percent_of_the_mean_size": 8.7, "mean_absolute_difference_in_changes_between_members_as_percent_of_their_mean_size": 15.4}}}, {"quantity": "segregation energy of the lowest state, in eV (negative where it's bound)", "methods_and_checks": ["r²SCAN forms and saddles in the DFT code, from a learned potential's search, with the other methods as single points on those structures, scaled to their own lattices. They're at 0 K, with one defect in a small periodic cell. Each activation energy counts from the lowest state in its own cell, so a boundary that binds the mover can have a higher one than the crystal and still carry more. H, B, C, N and O were made to travel only as interstitials. This sort missed its lab check, of activation energies in metals. Differences between guests in one metal were off by 0.41 eV, or 148% of their measured size. Differences between metals' self-diffusion were off by 0.50 eV, or 54% of their measured size. Most guests' measurements are of the triple product, which includes segregation, and were compared with the route's top over the guest in the perfect crystal. The median of three of our higher-energy boundaries stood for a polycrystal. Each was taken in its easiest direction, though a real polycrystal needs the harder ones too."], "members": [{"member": "Σ3 (112)[1-10] symmetric tilt boundary", "note": "For Se in place of Mo, with one Mo vacancy, at the boundary: in this narrow cell it can travel through its periodic image, by a closed row of displaced atoms or by leaving a part of itself behind, which is no lone defect's route. Such forms, and the hops whose proposed paths do so, were set aside. ", "r²SCAN": -0.54, "PBEsol": -0.42, "RPBE": -0.44}, {"member": "Σ5 (310)[001] symmetric tilt boundary", "r²SCAN": -1.29, "PBEsol": -1.07, "RPBE": -1.13}, {"member": "Σ3 (111)[1-10] symmetric tilt boundary", "r²SCAN": -1.54, "PBEsol": -1.26, "RPBE": -1.28}, {"member": "Σ9 (114)[1-10] symmetric tilt boundary", "r²SCAN": -1.84, "PBEsol": -1.64, "RPBE": -1.59}, {"member": "Σ5 (210)[001] symmetric tilt boundary", "note": "For Se as an interstitial, or on a site beside an interstitial Mo atom, at the boundary: its highest hop along [001] moves 6 atoms at once, by 6.6 Å in all, in a cell only 7.0 Å wide, so its barrier may depend on that width.", "r²SCAN": -1.87, "PBEsol": -1.65, "RPBE": -1.65}], "agreement": {"margin": 0.05, "all methods": {"on_each_member's_sign": {"agree": 5, "disagree": 0}, "on_each_pair's_order": {"agree": 9, "disagree": 0, "too_close_to_tell": 1}}, "PBEsol against r²SCAN": {"on_each_member's_sign": {"agree": 5, "disagree": 0}, "on_each_pair's_order": {"agree": 9, "disagree": 0, "too_close_to_tell": 1}, "mean_difference": 0.208, "mean_absolute_difference_as_percent_of_the_mean_size": 14.7, "mean_absolute_difference_in_changes_between_members_as_percent_of_their_mean_size": 10.6}, "RPBE against r²SCAN": {"on_each_member's_sign": {"agree": 5, "disagree": 0}, "on_each_pair's_order": {"agree": 9, "disagree": 0, "too_close_to_tell": 1}, "mean_difference": 0.198, "mean_absolute_difference_as_percent_of_the_mean_size": 14.0, "mean_absolute_difference_in_changes_between_members_as_percent_of_their_mean_size": 12.8}}}, {"quantity": "activation energy in the easiest direction less the perfect crystal's, in eV", "methods_and_checks": ["r²SCAN forms and saddles in the DFT code, from a learned potential's search, with the other methods as single points on those structures, scaled to their own lattices. They're at 0 K, with one defect in a small periodic cell. Each activation energy counts from the lowest state in its own cell, so a boundary that binds the mover can have a higher one than the crystal and still carry more. H, B, C, N and O were made to travel only as interstitials. This sort missed its lab check, of activation energies in metals. Differences between guests in one metal were off by 0.41 eV, or 148% of their measured size. Differences between metals' self-diffusion were off by 0.50 eV, or 54% of their measured size. Most guests' measurements are of the triple product, which includes segregation, and were compared with the route's top over the guest in the perfect crystal. The median of three of our higher-energy boundaries stood for a polycrystal. Each was taken in its easiest direction, though a real polycrystal needs the harder ones too."], "members": [{"member": "Σ3 (112)[1-10] symmetric tilt boundary", "note": "For Se in place of Mo, with one Mo vacancy, at the boundary: in this narrow cell it can travel through its periodic image, by a closed row of displaced atoms or by leaving a part of itself behind, which is no lone defect's route. Such forms, and the hops whose proposed paths do so, were set aside. ", "r²SCAN": -0.3, "PBEsol": -0.28, "RPBE": -0.28}, {"member": "Σ5 (310)[001] symmetric tilt boundary", "r²SCAN": -2.39, "PBEsol": -2.48, "RPBE": -2.21}, {"member": "Σ3 (111)[1-10] symmetric tilt boundary", "r²SCAN": -2.73, "PBEsol": -2.55, "RPBE": -2.44}, {"member": "Σ9 (114)[1-10] symmetric tilt boundary", "r²SCAN": -2.29, "PBEsol": -2.18, "RPBE": -2.08}, {"member": "Σ5 (210)[001] symmetric tilt boundary", "note": "For Se as an interstitial, or on a site beside an interstitial Mo atom, at the boundary: its highest hop along [001] moves 6 atoms at once, by 6.6 Å in all, in a cell only 7.0 Å wide, so its barrier may depend on that width.", "r²SCAN": -2.27, "PBEsol": -2.01, "RPBE": -1.93}], "agreement": {"margin": 0.05, "all methods": {"on_each_member's_sign": {"agree": 5, "disagree": 0}, "on_each_pair's_order": {"agree": 9, "disagree": 0, "too_close_to_tell": 1}}, "PBEsol against r²SCAN": {"on_each_member's_sign": {"agree": 5, "disagree": 0}, "on_each_pair's_order": {"agree": 9, "disagree": 0, "too_close_to_tell": 1}, "mean_difference": 0.096, "mean_absolute_difference_as_percent_of_the_mean_size": 6.6, "mean_absolute_difference_in_changes_between_members_as_percent_of_their_mean_size": 17.3}, "RPBE against r²SCAN": {"on_each_member's_sign": {"agree": 5, "disagree": 0}, "on_each_pair's_order": {"agree": 9, "disagree": 0, "too_close_to_tell": 1}, "mean_difference": 0.208, "mean_absolute_difference_as_percent_of_the_mean_size": 10.4, "mean_absolute_difference_in_changes_between_members_as_percent_of_their_mean_size": 15.1}}}, {"quantity": "activation energy of that mover's dilute flux in the easiest direction less the perfect crystal's, in eV (with the segregation energy counted)", "methods_and_checks": ["r²SCAN forms and saddles in the DFT code, from a learned potential's search, with the other methods as single points on those structures, scaled to their own lattices. They're at 0 K, with one defect in a small periodic cell. Each activation energy counts from the lowest state in its own cell, so a boundary that binds the mover can have a higher one than the crystal and still carry more. H, B, C, N and O were made to travel only as interstitials. This sort missed its lab check, of activation energies in metals. Differences between guests in one metal were off by 0.41 eV, or 148% of their measured size. Differences between metals' self-diffusion were off by 0.50 eV, or 54% of their measured size. Most guests' measurements are of the triple product, which includes segregation, and were compared with the route's top over the guest in the perfect crystal. The median of three of our higher-energy boundaries stood for a polycrystal. Each was taken in its easiest direction, though a real polycrystal needs the harder ones too."], "members": [{"member": "Σ3 (112)[1-10] symmetric tilt boundary", "note": "For Se in place of Mo, with one Mo vacancy, at the boundary: in this narrow cell it can travel through its periodic image, by a closed row of displaced atoms or by leaving a part of itself behind, which is no lone defect's route. Such forms, and the hops whose proposed paths do so, were set aside. ", "r²SCAN": -0.83, "PBEsol": -0.7, "RPBE": -0.72}, {"member": "Σ5 (310)[001] symmetric tilt boundary", "r²SCAN": -3.68, "PBEsol": -3.55, "RPBE": -3.34}, {"member": "Σ3 (111)[1-10] symmetric tilt boundary", "r²SCAN": -4.27, "PBEsol": -3.81, "RPBE": -3.72}, {"member": "Σ9 (114)[1-10] symmetric tilt boundary", "r²SCAN": -4.13, "PBEsol": -3.82, "RPBE": -3.67}, {"member": "Σ5 (210)[001] symmetric tilt boundary", "note": "For Se as an interstitial, or on a site beside an interstitial Mo atom, at the boundary: its highest hop along [001] moves 6 atoms at once, by 6.6 Å in all, in a cell only 7.0 Å wide, so its barrier may depend on that width.", "r²SCAN": -4.15, "PBEsol": -3.66, "RPBE": -3.58}], "agreement": {"margin": 0.05, "all methods": {"on_each_member's_sign": {"agree": 5, "disagree": 0}, "on_each_pair's_order": {"agree": 8, "disagree": 0, "too_close_to_tell": 2}}, "PBEsol against r²SCAN": {"on_each_member's_sign": {"agree": 5, "disagree": 0}, "on_each_pair's_order": {"agree": 8, "disagree": 0, "too_close_to_tell": 2}, "mean_difference": 0.304, "mean_absolute_difference_as_percent_of_the_mean_size": 8.9, "mean_absolute_difference_in_changes_between_members_as_percent_of_their_mean_size": 14.3}, "RPBE against r²SCAN": {"on_each_member's_sign": {"agree": 5, "disagree": 0}, "on_each_pair's_order": {"agree": 8, "disagree": 0, "too_close_to_tell": 2}, "mean_difference": 0.406, "mean_absolute_difference_as_percent_of_the_mean_size": 11.9, "mean_absolute_difference_in_changes_between_members_as_percent_of_their_mean_size": 15.4}}}]}